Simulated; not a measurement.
{"series": "Ti clusters on bare monoclinic HfO₂(-111)", "what_changes": "the number of atoms", "about": "These values are gathered from the members' own records, and the series may have further members that aren't given here. A pair of members is compared in the methods that have both. The methods disagree on it if two put it in opposite orders, each by more than any stated margin, and it's otherwise too close to tell if one is within that margin. Signs are counted likewise. A percentage is null where the mean size is within the margin. Agreement between methods doesn't show that they're right.", "quantities": [{"quantity": "binding of the last atom, against a lone adatom, in eV", "methods_and_checks": ["Slab DFT in our DFT code, on the lowest flat and heaped clusters that a search with learned potentials and DFT found. Each semilocal method relaxed those, and any hybrid's or VASP's values are single points. A positive binding is a gain. One that breaks or much stretches a bond of the slab counts as reacted, and is used only where no other was found, or where most clusters react. A cluster is heaped if an atom sits on top of others, or stands over 1.2 Å above one and clearly further from the slab, so an upright one counts. Any other is called flat, and can be tilted, puckered or even three-dimensional. Either may be a saddle. This method missed our own marks against measurements. In r²SCAN+rVV10, dimers' binding on metals had a median error of 47% (0.09 eV; always guessing the measured median gives 34%), too strong in 6 of 14, with the right sign in 10 of 11 changes over 0.1 eV. Lone atoms' binding, nearly all on metals, had a median error of 26% (0.53 eV; always guessing the measured median gives 15%), too strong in 21 of 26, with the right sign in 48 of 62 changes over 0.1 eV. Whether the flat cluster of six is the lower gave the observed wetting in 50 of 59 pairs, and wrongly said 'wets' in 9 and 'does not wet' in 0, while guessing that metals alone are wetted gets 50. No nitride, silica or passivated face was among these. The search can miss a form's lowest cluster, and the slab, its mesh or a sheet's cell can be too small. A search of twice the effort from another seed, on 25 random pairs whose surface mostly stays intact, ended over 0.1 eV lower for 8 of 129 structures and as much higher for 1 (by at most 1.2 eV, or 11% of that one's binding against free atoms). It found 6 forms that the first hadn't, and missed 3. With a denser mesh (and a metal one layer thicker) or a wider sheet, the binding per atom of 12 clusters of four against free atoms moved by at most 0.09 eV (2%). Heaped less flat moved by at most 0.11 eV (10% of its mean size), but for one case whose new search missed the lowest heap, by 2.0 eV."], "members": [{"member": "2 atoms", "note": "A reacted structure lies 0.6 eV lower in r²SCAN+rVV10. In PBEsol its lone adatom is another, from a wider search. Its own record lists doubts.", "r²SCAN+rVV10": 0.83, "PBEsol": 1.24, "rev-vdW-DF2": 1.16, "HSE06+D3(BJ)": 0.85}, {"member": "3 atoms", "note": "In PBEsol its lone adatom is another, from a wider search. Its own record lists doubts.", "r²SCAN+rVV10": 1.38, "PBEsol": 2.23, "rev-vdW-DF2": 2.12}, {"member": "4 atoms", "note": "In PBEsol its lone adatom is another, from a wider search. Its own record lists doubts.", "r²SCAN+rVV10": 1.12, "PBEsol": 1.62, "rev-vdW-DF2": 1.5}, {"member": "5 atoms", "note": "Its flat form's atoms differ in height by 1.1 Å, so that form isn't a level layer. In PBEsol its lone adatom is another, from a wider search. Its own record lists doubts.", "r²SCAN+rVV10": 1.04, "PBEsol": 1.5, "rev-vdW-DF2": 1.45}, {"member": "6 atoms", "note": "Its flat form's atoms differ in height by 1.0 Å, so that form isn't a level layer. A reacted structure lies 0.4 eV lower in r²SCAN+rVV10. In PBEsol its lone adatom is another, from a wider search. Its own record lists doubts.", "r²SCAN+rVV10": 1.8, "PBEsol": 2.58, "rev-vdW-DF2": 2.25}], "agreement": {"margin": 0.05, "all methods": {"on_each_member's_sign": {"agree": 5, "disagree": 0}, "on_each_pair's_order": {"agree": 9, "disagree": 0, "too_close_to_tell": 1}}, "PBEsol against r²SCAN+rVV10": {"on_each_member's_sign": {"agree": 5, "disagree": 0}, "on_each_pair's_order": {"agree": 10, "disagree": 0}, "mean_difference": 0.6, "mean_absolute_difference_as_percent_of_the_mean_size": 48.6, "mean_absolute_difference_in_changes_between_members_as_percent_of_their_mean_size": 52.6}, "rev-vdW-DF2 against r²SCAN+rVV10": {"on_each_member's_sign": {"agree": 5, "disagree": 0}, "on_each_pair's_order": {"agree": 9, "disagree": 0, "too_close_to_tell": 1}, "mean_difference": 0.462, "mean_absolute_difference_as_percent_of_the_mean_size": 37.4, "mean_absolute_difference_in_changes_between_members_as_percent_of_their_mean_size": 39.0}}}, {"quantity": "energy per atom over the bulk metal, in eV", "methods_and_checks": ["Slab DFT in our DFT code, on the lowest flat and heaped clusters that a search with learned potentials and DFT found. Each semilocal method relaxed those, and any hybrid's or VASP's values are single points. A positive binding is a gain. One that breaks or much stretches a bond of the slab counts as reacted, and is used only where no other was found, or where most clusters react. A cluster is heaped if an atom sits on top of others, or stands over 1.2 Å above one and clearly further from the slab, so an upright one counts. Any other is called flat, and can be tilted, puckered or even three-dimensional. Either may be a saddle. This method missed our own marks against measurements. In r²SCAN+rVV10, dimers' binding on metals had a median error of 47% (0.09 eV; always guessing the measured median gives 34%), too strong in 6 of 14, with the right sign in 10 of 11 changes over 0.1 eV. Lone atoms' binding, nearly all on metals, had a median error of 26% (0.53 eV; always guessing the measured median gives 15%), too strong in 21 of 26, with the right sign in 48 of 62 changes over 0.1 eV. Whether the flat cluster of six is the lower gave the observed wetting in 50 of 59 pairs, and wrongly said 'wets' in 9 and 'does not wet' in 0, while guessing that metals alone are wetted gets 50. No nitride, silica or passivated face was among these. The search can miss a form's lowest cluster, and the slab, its mesh or a sheet's cell can be too small. A search of twice the effort from another seed, on 25 random pairs whose surface mostly stays intact, ended over 0.1 eV lower for 8 of 129 structures and as much higher for 1 (by at most 1.2 eV, or 11% of that one's binding against free atoms). It found 6 forms that the first hadn't, and missed 3. With a denser mesh (and a metal one layer thicker) or a wider sheet, the binding per atom of 12 clusters of four against free atoms moved by at most 0.09 eV (2%). Heaped less flat moved by at most 0.11 eV (10% of its mean size), but for one case whose new search missed the lowest heap, by 2.0 eV."], "members": [{"member": "2 atoms", "note": "A reacted structure lies 0.6 eV lower in r²SCAN+rVV10. In PBEsol its lone adatom is another, from a wider search. Its own record lists doubts.", "r²SCAN+rVV10": 1.67, "PBEsol": 2.03, "rev-vdW-DF2": 1.92}, {"member": "3 atoms", "note": "In PBEsol its lone adatom is another, from a wider search. Its own record lists doubts.", "r²SCAN+rVV10": 1.35, "PBEsol": 1.49, "rev-vdW-DF2": 1.4}, {"member": "4 atoms", "note": "In PBEsol its lone adatom is another, from a wider search. Its own record lists doubts.", "r²SCAN+rVV10": 1.26, "PBEsol": 1.37, "rev-vdW-DF2": 1.3}, {"member": "5 atoms", "note": "Its flat form's atoms differ in height by 1.1 Å, so that form isn't a level layer. In PBEsol its lone adatom is another, from a wider search. Its own record lists doubts.", "r²SCAN+rVV10": 1.21, "PBEsol": 1.33, "rev-vdW-DF2": 1.25}, {"member": "6 atoms", "note": "Its flat form's atoms differ in height by 1.0 Å, so that form isn't a level layer. A reacted structure lies 0.4 eV lower in r²SCAN+rVV10. In PBEsol its lone adatom is another, from a wider search. Its own record lists doubts.", "r²SCAN+rVV10": 1.06, "PBEsol": 1.11, "rev-vdW-DF2": 1.08}], "agreement": {"margin": 0.04, "all methods": {"on_each_member's_sign": {"agree": 5, "disagree": 0}, "on_each_pair's_order": {"agree": 9, "disagree": 0, "too_close_to_tell": 1}}, "PBEsol against r²SCAN+rVV10": {"on_each_member's_sign": {"agree": 5, "disagree": 0}, "on_each_pair's_order": {"agree": 9, "disagree": 0, "too_close_to_tell": 1}, "mean_difference": 0.156, "mean_absolute_difference_as_percent_of_the_mean_size": 11.9, "mean_absolute_difference_in_changes_between_members_as_percent_of_their_mean_size": 47.8}, "rev-vdW-DF2 against r²SCAN+rVV10": {"on_each_member's_sign": {"agree": 5, "disagree": 0}, "on_each_pair's_order": {"agree": 10, "disagree": 0}, "mean_difference": 0.08, "mean_absolute_difference_as_percent_of_the_mean_size": 6.1, "mean_absolute_difference_in_changes_between_members_as_percent_of_their_mean_size": 34.6}}}, {"quantity": "heaped less flat, for the whole cluster (positive if flat is lower), in eV", "methods_and_checks": ["Slab DFT in our DFT code, on the lowest flat and heaped clusters that a search with learned potentials and DFT found. Each semilocal method relaxed those, and any hybrid's or VASP's values are single points. A positive binding is a gain. One that breaks or much stretches a bond of the slab counts as reacted, and is used only where no other was found, or where most clusters react. A cluster is heaped if an atom sits on top of others, or stands over 1.2 Å above one and clearly further from the slab, so an upright one counts. Any other is called flat, and can be tilted, puckered or even three-dimensional. Either may be a saddle. This method missed our own marks against measurements. In r²SCAN+rVV10, dimers' binding on metals had a median error of 47% (0.09 eV; always guessing the measured median gives 34%), too strong in 6 of 14, with the right sign in 10 of 11 changes over 0.1 eV. Lone atoms' binding, nearly all on metals, had a median error of 26% (0.53 eV; always guessing the measured median gives 15%), too strong in 21 of 26, with the right sign in 48 of 62 changes over 0.1 eV. Whether the flat cluster of six is the lower gave the observed wetting in 50 of 59 pairs, and wrongly said 'wets' in 9 and 'does not wet' in 0, while guessing that metals alone are wetted gets 50. No nitride, silica or passivated face was among these. The search can miss a form's lowest cluster, and the slab, its mesh or a sheet's cell can be too small. A search of twice the effort from another seed, on 25 random pairs whose surface mostly stays intact, ended over 0.1 eV lower for 8 of 129 structures and as much higher for 1 (by at most 1.2 eV, or 11% of that one's binding against free atoms). It found 6 forms that the first hadn't, and missed 3. With a denser mesh (and a metal one layer thicker) or a wider sheet, the binding per atom of 12 clusters of four against free atoms moved by at most 0.09 eV (2%). Heaped less flat moved by at most 0.11 eV (10% of its mean size), but for one case whose new search missed the lowest heap, by 2.0 eV."], "members": [{"member": "3 atoms", "note": "In PBEsol its lone adatom is another, from a wider search. Its own record lists doubts.", "r²SCAN+rVV10": 1.54, "PBEsol": 1.76, "rev-vdW-DF2": 1.6}, {"member": "4 atoms", "note": "In PBEsol its lone adatom is another, from a wider search. Its own record lists doubts.", "r²SCAN+rVV10": 0.51, "PBEsol": 0.44, "rev-vdW-DF2": 0.42}, {"member": "5 atoms", "note": "Its flat form's atoms differ in height by 1.1 Å, so that form isn't a level layer. In PBEsol its lone adatom is another, from a wider search. Its own record lists doubts.", "r²SCAN+rVV10": 0.06, "PBEsol": -0.21, "rev-vdW-DF2": -0.17}, {"member": "6 atoms", "note": "Its flat form's atoms differ in height by 1.0 Å, so that form isn't a level layer. A reacted structure lies 0.4 eV lower in r²SCAN+rVV10. In PBEsol its lone adatom is another, from a wider search. Its own record lists doubts.", "r²SCAN+rVV10": -0.94, "PBEsol": -1.34, "rev-vdW-DF2": -1.02, "HSE06+D3(BJ)": -0.65}], "agreement": {"margin": 0.05, "all methods": {"on_each_member's_sign": {"agree": 3, "disagree": 1}, "on_each_pair's_order": {"agree": 6, "disagree": 0}}, "PBEsol against r²SCAN+rVV10": {"on_each_member's_sign": {"agree": 3, "disagree": 1}, "on_each_pair's_order": {"agree": 6, "disagree": 0}, "mean_difference": -0.13, "mean_absolute_difference_as_percent_of_the_mean_size": 31.5, "mean_absolute_difference_in_changes_between_members_as_percent_of_their_mean_size": 26.1}, "rev-vdW-DF2 against r²SCAN+rVV10": {"on_each_member's_sign": {"agree": 3, "disagree": 1}, "on_each_pair's_order": {"agree": 6, "disagree": 0}, "mean_difference": -0.085, "mean_absolute_difference_as_percent_of_the_mean_size": 15.1, "mean_absolute_difference_in_changes_between_members_as_percent_of_their_mean_size": 11.2}}}]}